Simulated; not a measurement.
{"series": "Adsorption of OHx on amorphous SiO₂ with 4.1 Si–CH₃ per nm²", "what_changes": "the number of H", "about": "These values are gathered from the members' own records, and the series may have further members that aren't given here. A pair of members is compared in the methods that have both. The methods disagree on it if two put it in opposite orders, each by more than any stated margin, and it's otherwise too close to tell if one is within that margin. Signs are counted likewise. A percentage is null where the mean size is within the margin. Agreement between methods doesn't show that they're right.", "quantities": [{"quantity": "adsorption energy, in eV", "methods_and_checks": ["Plane-wave PAW DFT, with one adsorbate in a periodic slab's cell. A learned potential proposed the poses, r²SCAN+rVV10 relaxed the best, and the other functionals took its lowest structure, which they relaxed again on metals and left as it was elsewhere, so another form may be lower in them. Each value is for the lowest structure found in which the adsorbate stays whole, counted from the clean slab and the free adsorbate, and is negative for binding. A member that reacted in every start, or in effect in its lowest structure, is missing. Reactions weren't searched for and no barrier was calculated, so a member with no remark on a lower product may be only metastable too. Members can also differ in their cell, as each one's coverage shows, and unlike surfaces in their slab's thickness and in how fully they're ended."], "members": [{"member": "O", "note": "0.7 per nm²; O bonded to the surface's Si at 1.69 Å, with 1 Si–O bond of the slab opened, reaching below the outermost atoms; the search also met a lower product of a reaction, at -5.38 eV in r²SCAN+rVV10; its class is unchecked against measurements", "r²SCAN+rVV10": -1.71, "rev-vdW-DF2": -2.07, "RPBE-D3": -1.7, "HSE06-D3": -1.53, "ωB97M-V": -1.6}, {"member": "OH", "note": "0.7 per nm²; O bonded to the surface's Si at 1.63 Å, with 1 Si–O bond of the slab opened; the search also met a lower product of a reaction, at -2.52 eV in r²SCAN+rVV10; its class is unchecked against measurements", "r²SCAN+rVV10": -1.42, "rev-vdW-DF2": -1.48, "RPBE-D3": -1.46, "HSE06-D3": -1.35, "ωB97M-V": -1.31}, {"member": "H2O", "note": "0.7 per nm²; hydrogen-bonded, reaching below the outermost atoms; its class is unchecked against measurements", "r²SCAN+rVV10": -0.43, "rev-vdW-DF2": -0.39, "RPBE-D3": -0.37, "HSE06-D3": -0.41, "ωB97M-V": -0.41}], "agreement": {"margin": 0.05, "all methods": {"on_each_member's_sign": {"agree": 3, "disagree": 0}, "on_each_pair's_order": {"agree": 3, "disagree": 0}}, "rev-vdW-DF2 against r²SCAN+rVV10": {"on_each_member's_sign": {"agree": 3, "disagree": 0}, "on_each_pair's_order": {"agree": 3, "disagree": 0}, "mean_difference": -0.127, "mean_absolute_difference_as_percent_of_the_mean_size": 12.9, "mean_absolute_difference_in_changes_between_members_as_percent_of_their_mean_size": 31.2}, "RPBE-D3 against r²SCAN+rVV10": {"on_each_member's_sign": {"agree": 3, "disagree": 0}, "on_each_pair's_order": {"agree": 3, "disagree": 0}, "mean_difference": 0.01, "mean_absolute_difference_as_percent_of_the_mean_size": 3.1, "mean_absolute_difference_in_changes_between_members_as_percent_of_their_mean_size": 7.8}, "HSE06-D3 against r²SCAN+rVV10": {"on_each_member's_sign": {"agree": 3, "disagree": 0}, "on_each_pair's_order": {"agree": 3, "disagree": 0}, "mean_difference": 0.09, "mean_absolute_difference_as_percent_of_the_mean_size": 7.6, "mean_absolute_difference_in_changes_between_members_as_percent_of_their_mean_size": 12.5}, "ωB97M-V against r²SCAN+rVV10": {"on_each_member's_sign": {"agree": 3, "disagree": 0}, "on_each_pair's_order": {"agree": 3, "disagree": 0}, "mean_difference": 0.08, "mean_absolute_difference_as_percent_of_the_mean_size": 6.7, "mean_absolute_difference_in_changes_between_members_as_percent_of_their_mean_size": 7.0}}}]}